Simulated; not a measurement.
{"material": "F-43m BN(110) on Cmcm MgTi₂O₅(001)", "family": "junctions of semiconductors and insulators", "design": {"substrate": "MgTi2O5", "film": "BN F-43m", "fit": 1}, "method": "One abrupt interface between two stoichiometric slabs in vacuum, at 0 K, with the film strained to the substrate. Indices are on the axes of each space group's standard setting. Each crystal was relaxed beforehand in r²SCAN+rVV10 in VASP. The learned potential PET-MAD ranked its faces and endings, and with D3 chose the arrangement, and but for magnetic metals and some other magnets set the film's thinning and inner displacements and each slab's far face, which DFT holds as they are. r²SCAN+rVV10 in our DFT code (PAW, 480 eV, dipole correction) relaxed up to 6 Å on each side of the interface, and the same atoms of each slab alone, for up to three pairs of endings. The values are those of the pair with the highest work of separation less the cost of its two cuts, which is the potential's less what the bare slabs gain in DFT. Band edges are those of the unstrained bulk crystals in HSE06, plus any spin–orbit shift from r²SCAN in VASP, lined up by the atoms' potentials in each slab's middle, and followed to the interface along any field there.", "check_against_measurements": {"summary": "The valence offsets were compared with published measurements on 103 pairs, whatever face was measured, and the conduction offsets on 40, many of them derived from measured gaps. They were 0.91 and 0.93 eV off (root mean square). Half of the valence offsets were within 0.38 eV, but 19 missed by over 1 eV, and the worst by 3.9 eV. Sorted afterwards, those with a face that is said to be made neutral by a partly filled plane, or with a warning of a field, did no better than predicting no change, and those with a gap of over 6 eV were about 1.2 eV off. The work and the dipole are unchecked. About a fifth of the library was added after this comparison: most of its magnets, ordered alloys and semimetals, every crystal of over 24 atoms, and those with Pr, Nd or a noble gas.", "properties": {"valence offset": {"bar": "missed, with a mean error in a change of 0.92 eV, against a bar of 0.35 and 1.76 for predicting no change", "least_change_taken_as_resolved": "0.95 eV"}, "conduction offset": {"bar": "missed, with a mean error in a change of 0.70 eV, against a bar of 0.35 and 1.42 for predicting no change", "least_change_taken_as_resolved": "0.95 eV"}}}, "known_limit": "Our DFT code often warns that a k-mesh, which is shifted off Γ, lacks the crystal's symmetry. For 107 bulk crystals with that warning, the HSE06 gaps were within 0.1 eV of VASP's. Its effect on the slabs is untested.", "warnings": ["Nothing tests how far the two crystals would react in time, or whether this interface could be grown. Other faces, endings or oxygen contents can give very different values."], "substrate": {"formula": "MgTi2O5", "space_group": "Cmcm", "lattice_lengths_A": [3.732, 9.705, 9.969], "face": "(001)", "cells_in_the_ending": 1, "outer_planes_before_relaxing": "O, TiO at 0.5 Å, TiO at 1.8 Å, O at 2.3 Å", "on_the_relaxed_bare_face": "each element's outermost atom lies at a depth of 0.0 Å for O, 0.7 Å for Ti and 3.6 Å for Mg", "hse06_gap_eV": 4.45, "r2scan_rvv10_gap_without_spin_orbit_coupling_eV": 3.23, "spin_orbit_coupling_included": false, "bare_ionisation_energy_eV": 8.08, "bare_electron_affinity_eV": 3.63}, "film": {"formula": "BN", "space_group": "F-43m", "lattice_lengths_A": [3.611, 3.611, 3.611], "face": "(110)", "cells_in_the_ending": 1, "outer_planes_before_relaxing": "BN, BN at 1.3 Å, BN at 2.6 Å", "on_the_relaxed_bare_face": "each element's outermost atom lies at a depth of 0.0 Å for N and 0.2 Å for B", "note": "The lattice lengths are the unstrained crystal's, and the bare levels the strained film's.", "hse06_gap_eV": 5.79, "r2scan_rvv10_gap_without_spin_orbit_coupling_eV": 4.96, "spin_orbit_coupling_included": false, "bare_ionisation_energy_eV": 7.96, "bare_electron_affinity_eV": 2.17}, "fit": "4 cells of BN(110) on 2 of MgTi₂O₅(001), with [1-10] along [1-10], in 36.2 Å² and 152 atoms; the film is strained by +1.9% and −3.6% in the plane and +0.9% along its normal", "values": {"valence_offset_eV": 2.11, "conduction_offset_eV": 3.45, "work_of_separation_J_per_m2": 1.85, "shortest_distance_across_A": 1.48, "interface_dipole_eV": 1.99, "alignment": "staggered (type II), with the lower conduction edge in MgTi₂O₅ and the higher valence edge in BN"}, "standard_errors": {}, "definitions": {"valence_offset_eV": "The film's valence edge less the substrate's.", "conduction_offset_eV": "The film's conduction edge less the substrate's.", "work_of_separation_J_per_m2": "The energy to part the interface into two relaxed slabs, with the film still strained.", "shortest_distance_across_A": "The shortest distance between an atom of the substrate and one of the film.", "interface_dipole_eV": "How far joining raises the film's levels against the substrate's, from where a common vacuum level puts them."}, "search": ["the learned potential PET-MAD, with D3's dispersion, relaxed 32 placings of 2 pairs of endings, and has a work of separation of 2.00 J/m² for this one", "MgTi₂O₅ ends, before relaxing and in one cell of its face, in O, TiO at 0.5 Å, TiO at 1.8 Å, O at 2.3 Å", "BN ends, before relaxing and in one cell of its face, in BN, BN at 1.3 Å, BN at 2.6 Å"], "other_endings": ["in the same DFT with MgTi₂O₅ ending in MgO, O at 1.4 Å, TiO at 1.8 Å, which ranks 0.46 J/m² behind: valence offset +2.03 eV, conduction offset +3.38 eV, dipole +3.75 eV and work of separation 1.40 J/m², with a bare ionisation energy of 6.24 eV for MgTi₂O₅ and B–O nearest across (its joined cell's furthest atom, of O, moved 0.63 Å)"], "bonding": "shortest distance across 1.48 Å (B–O, the film's atom first); contacts within 1.17 times their covalent radii and 0.7 Å of both atoms' shortest: B–O 8.3 per nm² at 1.48–1.58 Å, N–Ti 8.3 per nm² at 1.99–2.57 Å, B–Ti 2.8 per nm² at 2.68 Å", "structure": {"cell_A": [[-1.866, 4.853, 0.0], [-5.597, -4.853, 0.0], [0.0, 0.0, 46.08]], "symbols": "Mg O O Ti O O Ti O Mg O O Ti O O Ti O Mg O O Ti O O Ti O Mg O O Ti O O Ti O Mg O O Ti O O Ti O Mg O O Ti O O Ti O Mg O O Ti O O Ti O Mg O O Ti O O Ti O B N B N B N B N B N B N B N B N B N B N B N B N B N B N B N B N B N B N B N B N B N B N B N B N B N B N B N B N B N B N B N B N B N B N B N B N B N B N B N B N B N B N B N B N", "substrate_atoms": 64, "positions_from_the_learned_potential_A": [[-5.6, -2.83, 6.87], [-1.86, 2.63, 6.74], [-5.6, -4.42, 7.96], [-1.87, 3.54, 8.44], [-5.6, -1.78, 8.59], [-1.87, 1.78, 9.77], [-5.6, -3.59, 9.84], [-1.87, 4.4, 10.28], [-1.87, 2.95, 11.64], [-5.6, -2.74, 11.64], [-1.87, 4.4, 13.0], [-5.6, -3.56, 13.47], [-1.87, 1.81, 13.51], [-5.6, -1.81, 14.76], [-1.87, 3.56, 14.8], [-5.6, -4.4, 15.27], [-5.6, -2.95, 16.63], [-1.87, 2.74, 16.63], [-5.6, -4.4, 17.99], [-1.87, 3.56, 18.45], [-5.6, -1.81, 18.5], [-1.87, 1.81, 19.74], [-5.6, -3.56, 19.79], [-1.87, 4.4, 20.25], [-1.87, 2.93, 21.57], [-5.59, -2.78, 21.65], [-2.04, 4.37, 22.96], [-5.56, -3.64, 23.45], [-1.83, 1.82, 23.39], [-5.69, -2.43, 25.07], [-1.87, 3.31, 24.64], [-6.57, -0.02, 25.08], [-3.73, 2.02, 6.87], [-3.73, -2.23, 6.74], [-3.73, 0.44, 7.96], [-3.73, -1.31, 8.44], [-3.73, 3.07, 8.59], [-3.73, -3.07, 9.77], [-3.73, 1.26, 9.84], [-3.73, -0.45, 10.28], [-3.73, -1.91, 11.64], [-3.73, 2.12, 11.64], [-3.73, -0.46, 13.0], [-3.73, 1.29, 13.47], [-3.73, -3.04, 13.51], [-3.73, 3.04, 14.76], [-3.73, -1.29, 14.8], [-3.73, 0.46, 15.27], [-3.73, 1.91, 16.63], [-3.73, -2.12, 16.63], [-3.73, 0.46, 17.99], [-3.73, -1.29, 18.45], [-3.73, 3.04, 18.5], [-3.73, -3.04, 19.74], [-3.73, 1.29, 19.79], [-3.73, -0.46, 20.25], [-3.78, -1.85, 21.63], [-3.75, 2.14, 21.62], [-4.16, -0.41, 23.09], [-3.82, 1.38, 23.44], [-3.79, -2.92, 23.44], [-1.98, -1.65, 24.47], [-3.78, -1.27, 24.74], [-3.39, 0.71, 25.18], [-5.83, 0.12, 39.11], [-3.84, -3.3, 39.34], [-4.84, 1.87, 38.08], [-3.57, 0.96, 38.05], [-2.74, 1.27, 36.73], [-3.79, -3.28, 36.75], [-4.84, 1.87, 35.47], [-3.56, 0.96, 35.47], [-6.01, 0.05, 34.18], [-3.8, -3.28, 34.18], [-4.84, 1.87, 32.89], [-3.56, 0.96, 32.89], [-2.74, 1.27, 31.6], [-3.8, -3.28, 31.6], [-4.84, 1.87, 30.32], [-3.56, 0.96, 30.32], [-2.74, 1.26, 29.03], [-3.8, -3.28, 29.04], [-4.85, 1.88, 27.73], [-3.58, 0.95, 27.75], [-2.72, 1.16, 26.44], [-3.8, -3.18, 26.48], [-1.63, -1.1, 39.11], [-1.51, 0.34, 39.34], [-0.64, 0.66, 38.08], [-6.84, -0.26, 38.05], [-6.01, 0.05, 36.73], [-1.46, 0.36, 36.75], [-0.65, 0.66, 35.47], [-6.83, -0.25, 35.47], [-1.81, -1.16, 34.18], [-1.46, 0.36, 34.18], [-0.65, 0.66, 32.89], [-6.83, -0.25, 32.89], [-6.01, 0.05, 31.6], [-1.46, 0.36, 31.6], [-0.65, 0.66, 30.32], [-6.83, -0.25, 30.32], [-6.01, 0.06, 29.02], [-1.46, 0.36, 29.05], [-0.64, 0.65, 27.73], [-6.81, -0.24, 27.72], [-5.92, 0.18, 26.38], [-1.48, 0.3, 26.52], [-4.9, -2.31, 39.11], [-4.77, -0.87, 39.34], [-3.91, -0.55, 38.08], [-2.64, -1.47, 38.05], [-1.81, -1.16, 36.73], [-4.73, -0.86, 36.75], [-3.91, -0.55, 35.47], [-2.63, -1.46, 35.47], [-5.08, -2.37, 34.18], [-4.73, -0.86, 34.18], [-3.91, -0.55, 32.89], [-2.63, -1.46, 32.89], [-1.81, -1.16, 31.6], [-4.73, -0.86, 31.6], [-3.91, -0.55, 30.32], [-2.63, -1.46, 30.32], [-1.8, -1.15, 29.07], [-4.73, -0.86, 29.04], [-3.92, -0.55, 27.76], [-2.63, -1.47, 27.78], [-1.65, -1.11, 26.73], [-4.72, -0.86, 26.51], [-2.57, 1.33, 39.11], [-2.44, 2.77, 39.34], [-1.58, 3.09, 38.08], [-5.91, -2.68, 38.05], [-5.07, -2.37, 36.73], [-2.39, 2.78, 36.75], [-1.58, 3.08, 35.47], [-5.89, -2.68, 35.47], [-2.74, 1.27, 34.18], [-2.4, 2.78, 34.18], [-1.58, 3.08, 32.89], [-5.89, -2.68, 32.89], [-5.08, -2.37, 31.6], [-2.4, 2.78, 31.6], [-1.58, 3.08, 30.32], [-5.89, -2.68, 30.32], [-5.08, -2.38, 29.03], [-2.39, 2.79, 29.04], [-1.56, 3.09, 27.75], [-5.92, -2.68, 27.74], [-5.06, -2.35, 26.5], [-2.43, 2.75, 26.5]], "relaxed_positions_A": [[-5.6, -2.83, 6.87], [-1.86, 2.63, 6.74], [-5.6, -4.42, 7.96], [-1.87, 3.54, 8.44], [-5.6, -1.78, 8.59], [-1.87, 1.78, 9.77], [-5.6, -3.59, 9.84], [-1.87, 4.4, 10.28], [-1.87, 2.95, 11.64], [-5.6, -2.74, 11.64], [-1.87, 4.4, 13.0], [-5.6, -3.56, 13.47], [-1.87, 1.81, 13.51], [-5.6, -1.81, 14.76], [-1.87, 3.56, 14.8], [-5.6, -4.4, 15.27], [-5.6, -2.95, 16.63], [-1.87, 2.74, 16.63], [-5.6, -4.4, 17.99], [-1.87, 3.56, 18.45], [-5.6, -1.81, 18.5], [-1.87, 1.81, 19.74], [-5.6, -3.56, 19.79], [-1.87, 4.4, 20.25], [-1.87, 2.92, 21.58], [-5.59, -2.8, 21.62], [-2.06, 4.37, 22.96], [-5.57, -3.66, 23.47], [-1.84, 1.82, 23.37], [-5.7, -2.44, 25.06], [-1.86, 3.3, 24.65], [-6.55, -0.03, 25.06], [-3.73, 2.02, 6.87], [-3.73, -2.23, 6.74], [-3.73, 0.44, 7.96], [-3.73, -1.31, 8.44], [-3.73, 3.07, 8.59], [-3.73, -3.07, 9.77], [-3.73, 1.26, 9.84], [-3.73, -0.45, 10.28], [-3.73, -1.91, 11.64], [-3.73, 2.12, 11.64], [-3.73, -0.46, 13.0], [-3.73, 1.29, 13.47], [-3.73, -3.04, 13.51], [-3.73, 3.04, 14.76], [-3.73, -1.29, 14.8], [-3.73, 0.46, 15.27], [-3.73, 1.91, 16.63], [-3.73, -2.12, 16.63], [-3.73, 0.46, 17.99], [-3.73, -1.29, 18.45], [-3.73, 3.04, 18.5], [-3.73, -3.04, 19.74], [-3.73, 1.29, 19.79], [-3.73, -0.46, 20.25], [-3.78, -1.86, 21.63], [-3.75, 2.12, 21.6], [-4.16, -0.41, 23.07], [-3.82, 1.37, 23.44], [-3.79, -2.94, 23.42], [-1.99, -1.67, 24.46], [-3.78, -1.28, 24.74], [-3.38, 0.7, 25.16], [-5.81, 0.11, 39.1], [-3.82, -3.3, 39.33], [-4.82, 1.87, 38.07], [-3.55, 0.95, 38.05], [-2.72, 1.26, 36.72], [-3.77, -3.29, 36.74], [-4.82, 1.87, 35.46], [-3.54, 0.96, 35.46], [-5.99, 0.05, 34.17], [-3.77, -3.29, 34.17], [-4.82, 1.87, 32.88], [-3.54, 0.96, 32.88], [-2.72, 1.26, 31.6], [-3.77, -3.29, 31.6], [-4.82, 1.87, 30.31], [-3.54, 0.96, 30.31], [-2.72, 1.26, 29.02], [-3.78, -3.28, 29.03], [-4.83, 1.88, 27.72], [-3.55, 0.95, 27.73], [-2.7, 1.15, 26.44], [-3.78, -3.19, 26.46], [-1.61, -1.1, 39.1], [-1.49, 0.34, 39.33], [-0.62, 0.65, 38.07], [-6.82, -0.26, 38.05], [-5.99, 0.05, 36.72], [-1.44, 0.35, 36.74], [-0.63, 0.65, 35.46], [-6.81, -0.26, 35.46], [-1.79, -1.17, 34.17], [-1.44, 0.35, 34.17], [-0.63, 0.65, 32.88], [-6.81, -0.26, 32.88], [-5.99, 0.05, 31.6], [-1.44, 0.35, 31.6], [-0.63, 0.65, 30.31], [-6.81, -0.26, 30.31], [-5.99, 0.05, 29.01], [-1.43, 0.35, 29.03], [-0.61, 0.64, 27.71], [-6.79, -0.25, 27.7], [-5.91, 0.17, 26.38], [-1.46, 0.29, 26.48], [-4.88, -2.31, 39.1], [-4.75, -0.87, 39.33], [-3.89, -0.56, 38.07], [-2.62, -1.47, 38.05], [-1.79, -1.16, 36.72], [-4.71, -0.86, 36.74], [-3.89, -0.56, 35.46], [-2.61, -1.47, 35.46], [-5.06, -2.38, 34.17], [-4.71, -0.86, 34.17], [-3.89, -0.56, 32.88], [-2.61, -1.47, 32.88], [-1.79, -1.17, 31.6], [-4.71, -0.86, 31.6], [-3.89, -0.56, 30.31], [-2.61, -1.47, 30.31], [-1.78, -1.16, 29.06], [-4.71, -0.86, 29.03], [-3.89, -0.55, 27.75], [-2.61, -1.47, 27.76], [-1.63, -1.11, 26.73], [-4.7, -0.86, 26.5], [-2.55, 1.33, 39.1], [-2.42, 2.76, 39.33], [-1.56, 3.08, 38.07], [-5.89, -2.69, 38.05], [-5.05, -2.38, 36.72], [-2.37, 2.78, 36.74], [-1.56, 3.08, 35.46], [-5.87, -2.68, 35.46], [-2.72, 1.26, 34.17], [-2.38, 2.78, 34.17], [-1.56, 3.08, 32.88], [-5.87, -2.68, 32.88], [-5.06, -2.38, 31.6], [-2.38, 2.78, 31.6], [-1.56, 3.08, 30.31], [-5.87, -2.68, 30.31], [-5.06, -2.38, 29.02], [-2.37, 2.78, 29.03], [-1.53, 3.08, 27.73], [-5.9, -2.69, 27.72], [-5.04, -2.36, 26.5], [-2.42, 2.74, 26.48]], "largest_force_eV_per_A": 0.091}, "run_times": ["structure search with the learned potential PET-MAD and D3 (152 atoms): 357 s on 16 vCPUs (Intel Xeon).", "r²SCAN+rVV10 potentials and edges of a bulk crystal in our DFT code, 2 runs (2 to 16 atoms): 5 to 15 s each on 16 vCPUs (AMD EPYC, Intel Xeon).", "HSE06 band edges of a bulk crystal in our DFT code, 2 runs (2 to 16 atoms): 6 to 21 s each on 16 vCPUs (AMD EPYC, Intel Xeon).", "r²SCAN+rVV10 relaxation of a slab in our DFT code, 6 runs (64 to 152 atoms): 35 to 584 s each on 16 vCPUs (AMD EPYC, Intel Xeon).", "r²SCAN+rVV10 single point of a slab in our DFT code, 5 runs (64 to 152 atoms): 23 to 212 s each on 16 vCPUs (AMD EPYC, Intel Xeon)."]}